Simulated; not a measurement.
{"film": "amorphous In–Ga–Zn oxide (In:Ga:Zn = 1:4:1)", "defect": "an oxygen vacancy", "series": "Oxygen vacancies in amorphous In–Ga–Zn oxide (In:Ga:Zn = 1:4:1), from site to site", "method": "Plane-wave PAW DFT in our DFT code, at the one k-point (¼, ¼, ¼) and at the film's own fixed lattice. r²SCAN found the structures, with the middle of a smooth cutoff at 330 eV in the searches and then at 540 eV. HSE06, DD-PBE0 and HISS are single points at those structures, at 510 eV. DD-PBE0 has 1/ε∞ = 0.294 of exact exchange, by the film's calculated ε∞, and HISS is a double range-separated hybrid. An even number of electrons was relaxed without spin, and then tested for a lower magnetic state in r²SCAN, but in the hybrids only at saddles with a narrow gap. \"HSE06, relaxed\" is no single point, but has each structure converged again in HSE06. At each charge DFT relaxed starting structures about the site, and for a full shell that stayed there a learned potential proposed more. The lowest form at the site was taken, which needn't be the lowest in the cell. Where hops were searched, it then settled, step by step, into any lower minimum that it reaches with its electrons kept, either over less than 0.2 eV or, if that minimum is no hop away, by a way no higher than its lowest hop. Values are for the settled form unless they say otherwise. A vacancy lies at that O site of the perfect film which is left over when all O are matched to those by the least movement, so it can move while trapped electrons stay on some of the same metals. An ionised one often settles at another site, and its main level then includes that move. Annealing, which wasn't done, would let an ionised one find lower sites and the glass close up further about it, and so raise its levels. A hop moves an O or H by over 1.5 Å to another site, or changes what an H is bonded to. It keeps any trapped electrons at every minimum and saddle on its way, and in r²SCAN has a barrier back of at least 0.15 eV. Its barrier is r²SCAN's highest saddle over the start, with no zero-point energy or correction for images. Where it has several, those within 0.1 eV of that one were tested too, and some lower ones, as where its prefactor is large. Its rate adds the waiting time over any of them that lengthens the wait by a quarter or more in some method. An untested one may still be the slowest. A rate is along that one way, and counts no time in any minimum but the start. A hop's end may fall further. A single hop may be undone, so these aren't the activation energies of diffusion. Climbing-image nudged elastic bands (NEBs) ran towards the likeliest neighbouring minima. A saddle was sought at each hump, and any that converged was relaxed down both sides, until saddles, or NEBs with no hump, joined the two ends, or a few rounds had run. The lowest hops found are given, with each sort of end in turn. Rates are from harmonic transition-state theory with quantum modes and no thermal expansion, times Skodje and Truhlar's tunnelling factor for a parabolic barrier. A prefactor is one saddle's rate divided by exp(−barrier/kT), so it includes the zero-point energy, which the barrier leaves out. Every method's rate has r²SCAN's prefactor, in which any other mode within 15 cm⁻¹ of zero counts as 15. The modes are the whole cell's, at the lower cutoff. Structures and charges are r²SCAN's. In, Ga and Zn count as bonded to O within 2.65, 2.35 and 2.5 Å, and to H within 2.45, 2.2 and 2.25. A bond to O is broken or made if it passes that by 0.15 Å on both sides. Coordinates are in Å from the O, the vacant site, the H or the middle of two H.", "film's_making": "The film is modelled by 8 cubic, periodic and stoichiometric cells of 174 atoms, with no surface and no hydrogen of their own. A learned potential cooled each from a melt, at 10 K/ps from 1,900 to 700 K, at no pressure. r²SCAN relaxed the cells to zero pressure, though a cube keeps a shear stress of about 1 GPa, and aged them: it put a vacancy (neutral, and +2) or a proton at each O, or a hydride beside each metal atom, relaxed, undid that and relaxed again, and kept any form that was over 0.04 eV lower with no O–O or metal–metal bond. A wider search can still find lower ones. A sputtered or ALD film isn't made so, and its structure may differ.", "known_errors": "At 34 sites r²SCAN's search was repeated with twice the effort and another seed. Of their 50 lowest barriers, 37 stayed within 0.05 eV. The rest moved by a median of 24%, and three several-fold, mostly as the defect began in another form. At the full cutoff and with opposite finite differences, 12 hops' r²SCAN prefactors moved by 0.08 of a decade (root mean square; 20%), but the harmonic approximation itself wasn't tested. Converged again in cells eight times as large, in r²SCAN at the lower cutoff, 61 barriers moved by 0.10 eV (root mean square; 12% of their mean), and most where the defect rearranges the film widely. Nine more had saddles whose filled level lay over r²SCAN's conduction edge or within 0.3 eV of it, and at least four of those ionised. Even with their electrons kept at the defect, the nine fell by 25% on average (17% in HSE06 at those structures), and two by over 75%. At the same structures, 31 r²SCAN barriers differed in VASP by 0.05 eV (root mean square; 6%). Against the RPA at the same structures, 36 barriers of defects with H were on average 12% lower in r²SCAN, and 7 to 8% in HSE06 and DD-PBE0, while HISS's scattered by 12%. For 24 of bare vacancies, the root mean square difference was 5% in HSE06 and DD-PBE0, 10% in r²SCAN and 14% in HISS. ", "lab_check": "We found no measured barrier or rate that is known to be this defect's, so these values are unchecked. Models of films' anneals and transistors' drift that were built on like calculations have missed their tests against measurements.", "cell": {"atoms": "In12 Ga48 Zn12 O102", "side_Å": 12.87, "film's_density_g/cm³": 5.53}, "site": "cell 4, site 112 (Ga2Zn), an O that was chosen at random, apart from its cell's others", "charges": [{"charge": "+2", "start": {"vacant_O_site_in_the_perfect_film": {"its_metals_(and_how_many_O_each_has)": "Ga at 1.81 Å (4 O), Ga at 1.87 Å (4 O), Zn at 1.94 Å (4 O)", "Bader_charge_e": -1.32, "electron's_potential_energy_over_the_mean_at_O_eV": -0.27}}, "search": "23 relaxations at neighbouring places, 74 NEBs and 78 saddles", "hops": [{"hop": "the vacancy moves", "saddles_on_the_way": 2, "at_the_highest": "a rearrangement on the way", "film's_change": {"furthest_move": "O by 2.12 Å", "move_over_0.5_Å": "6 O, 5 Ga and 1 Zn", "bonds_broken": "1 In–O, 4 Ga–O and 1 Zn–O", "bonds_made": "1 In–O, 4 Ga–O and 1 Zn–O"}, "saddle": {"its_unstable_mode_moves_most": "O", "moving_O's_metals": "Ga at 1.86 Å (5 O), Zn at 2.00 Å (4 O), In at 2.50 Å (7 O), In at 2.58 Å (6 O)", "atoms_within_3.5_Å_of_the_moving_O_xyz": "O 0.00 0.00 0.00; Ga -0.99 1.56 0.25; Zn 1.82 0.81 -0.16; In 0.82 -2.36 -0.13; Zn 0.12 -0.47 2.50; In -1.10 -0.22 -2.33; O -1.74 0.60 1.85; Ga -2.34 -0.92 0.81; O 2.47 -1.00 -0.12; O 0.49 2.70 0.52; O -2.67 -0.17 -0.82; O 0.12 -1.92 -2.13; O -0.96 1.90 -2.05; O -1.47 -2.51 0.59; O 0.84 -2.56 2.02; O 1.26 1.02 2.98", "imaginary_wavenumber_cm⁻¹": 106}, "end": {"metals_about_the_emptied_site": "Ga2Zn"}, "end_over_the_start_eV": {"r²SCAN": -0.63, "HSE06": -0.61, "DD-PBE0": -0.59, "HISS": -0.57, "HSE06, relaxed": -0.62}, "barrier_eV": {"r²SCAN": 0.25, "HSE06": 0.34, "DD-PBE0": 0.39, "HISS": 0.55, "HSE06, relaxed": 0.34}, "barrier's_range_across_methods": {"eV": 0.3, "percent_of_their_mean": 80}, "zero-point_change_eV": -0.08, "other_saddles_that_slow_it": [{"over_r²SCAN's_highest_eV": {"r²SCAN": -0.03, "HSE06": 0.02, "DD-PBE0": 0.04, "HISS": 0.09}, "imaginary_wavenumber_cm⁻¹": 59, "zero-point_change_eV": -0.09, "prefactor_THz": {"100 °C": 150.0, "250 °C": 99.0, "400 °C": 84.0}}], "rates": {"100 °C": {"prefactor_THz": 260.0, "log10_of_the_rate_per_second": {"r²SCAN": 10.8, "HSE06": 9.3, "DD-PBE0": 8.3, "HISS": 5.5, "HSE06, relaxed": 9.3}, "range_in_decades": 5.2}, "250 °C": {"prefactor_THz": 190.0, "log10_of_the_rate_per_second": {"r²SCAN": 11.5, "HSE06": 10.5, "DD-PBE0": 9.8, "HISS": 7.8, "HSE06, relaxed": 10.5}, "range_in_decades": 3.7}, "400 °C": {"prefactor_THz": 160.0, "log10_of_the_rate_per_second": {"r²SCAN": 12.0, "HSE06": 11.2, "DD-PBE0": 10.6, "HISS": 9.1, "HSE06, relaxed": 11.1}, "range_in_decades": 2.9}}, "notes": ["Its rates count the other saddle given too, while the barrier and the prefactor beside them are those of r²SCAN's highest alone. A height over it is from single points at both saddles, as the search left them, with spin tested only at a narrow gap. Relaxed HSE06 takes HSE06's."]}, {"hop": "the vacancy moves", "saddles_on_the_way": 6, "film's_change": {"furthest_move": "O by 2.79 Å", "move_over_0.5_Å": "14 O, 3 Zn, 5 Ga and 1 In", "bonds_broken": "2 In–O, 6 Ga–O and 6 Zn–O", "bonds_made": "3 In–O, 9 Ga–O and 5 Zn–O"}, "saddle": {"its_unstable_mode_moves_most": "O", "moving_O's_metals": "Ga at 1.81 Å (4 O), Zn at 1.92 Å (4 O)", "atoms_within_3.5_Å_of_the_moving_O_xyz": "O 0.00 0.00 0.00; Ga 0.24 -0.88 1.56; Zn -1.47 0.68 -1.04; Ga 0.24 2.49 0.47; Ga 0.19 -2.01 -1.61; O 1.82 -0.07 1.90; O -1.33 -1.06 -2.15; O -0.67 2.46 -1.18; O -1.32 -0.40 2.52; O 1.91 -1.93 -1.06; Ga 2.87 0.59 0.58; O 2.08 2.32 0.51; O -3.22 0.03 -0.49; O -0.14 2.29 2.33", "imaginary_wavenumber_cm⁻¹": 182}, "end": {"metals_about_the_emptied_site": "InGa2"}, "end_over_the_start_eV": {"r²SCAN": 0.35, "HSE06": 0.45, "DD-PBE0": 0.53, "HISS": 0.75, "HSE06, relaxed": 0.44}, "barrier_eV": {"r²SCAN": 0.8, "HSE06": 0.9, "DD-PBE0": 0.98, "HISS": 1.2, "HSE06, relaxed": 0.89}, "barrier's_range_across_methods": {"eV": 0.4, "percent_of_their_mean": 42}, "zero-point_change_eV": -0.05, "rates": {"100 °C": {"prefactor_THz": 2.7, "log10_of_the_rate_per_second": {"r²SCAN": 1.7, "HSE06": 0.3, "DD-PBE0": -0.8, "HISS": -3.7, "HSE06, relaxed": 0.3}, "range_in_decades": 5.4}, "250 °C": {"prefactor_THz": 2.0, "log10_of_the_rate_per_second": {"r²SCAN": 4.7, "HSE06": 3.7, "DD-PBE0": 2.9, "HISS": 0.8, "HSE06, relaxed": 3.7}, "range_in_decades": 3.9}, "400 °C": {"prefactor_THz": 1.8, "log10_of_the_rate_per_second": {"r²SCAN": 6.3, "HSE06": 5.5, "DD-PBE0": 4.9, "HISS": 3.3, "HSE06, relaxed": 5.6}, "range_in_decades": 3.0}}}, {"hop": "the vacancy moves", "saddles_on_the_way": 4, "film's_change": {"furthest_move": "O by 1.73 Å", "move_over_0.5_Å": "10 O, 4 Ga and 2 Zn", "bonds_broken": "7 Ga–O and 4 Zn–O", "bonds_made": "2 In–O, 10 Ga–O and 2 Zn–O"}, "saddle": {"its_unstable_mode_moves_most": "Ga", "moving_O's_metals": "Ga at 1.76 Å (3 O), Ga at 1.91 Å (4 O), Ga at 2.08 Å (5 O)", "atoms_within_3.5_Å_of_the_moving_O_xyz": "O 0.00 0.00 0.00; Ga -1.10 -1.31 0.42; Ga 1.89 0.22 -0.24; Ga -0.49 2.02 -0.03; O 1.37 2.01 -0.19; O -1.10 1.91 1.79; O -2.16 -0.93 1.85; O -1.52 2.08 -1.66; O 2.52 -0.24 -1.84; O -1.42 -2.81 -0.40; O 1.59 1.03 2.65; O 1.09 -2.60 -1.74", "imaginary_wavenumber_cm⁻¹": 55}, "end": {"metals_about_the_emptied_site": "Ga3"}, "end_over_the_start_eV": {"r²SCAN": 0.8, "HSE06": 0.86, "DD-PBE0": 0.9, "HISS": 1.04, "HSE06, relaxed": 0.85}, "barrier_eV": {"r²SCAN": 1.05, "HSE06": 1.08, "DD-PBE0": 1.13, "HISS": 1.24, "HSE06, relaxed": 1.07}, "barrier's_range_across_methods": {"eV": 0.19, "percent_of_their_mean": 18}, "zero-point_change_eV": 0.02, "rates": {"100 °C": {"prefactor_THz": 0.42, "log10_of_the_rate_per_second": {"r²SCAN": -2.5, "HSE06": -3.0, "DD-PBE0": -3.6, "HISS": -5.1, "HSE06, relaxed": -2.9}, "range_in_decades": 2.6}, "250 °C": {"prefactor_THz": 0.47, "log10_of_the_rate_per_second": {"r²SCAN": 1.6, "HSE06": 1.2, "DD-PBE0": 0.8, "HISS": -0.3, "HSE06, relaxed": 1.3}, "range_in_decades": 1.9}, "400 °C": {"prefactor_THz": 0.49, "log10_of_the_rate_per_second": {"r²SCAN": 3.9, "HSE06": 3.6, "DD-PBE0": 3.3, "HISS": 2.4, "HSE06, relaxed": 3.7}, "range_in_decades": 1.5}}}]}, {"charge": "0", "start": {"vacant_O_site_in_the_perfect_film": {"its_metals_(and_how_many_O_each_has)": "Ga at 1.81 Å (4 O), Ga at 1.87 Å (4 O), Zn at 1.94 Å (4 O)", "Bader_charge_e": -1.32, "electron's_potential_energy_over_the_mean_at_O_eV": -0.27}, "trapped_electrons": {"in_a_bond_whose_level_is_mixed_with_r²SCAN's_highest_valence_state,_or_lies_under_it": "Ga with 3 O (and gains 0.72 e), Zn with 2 O (and gains 0.50 e)", "closest_of_those_metals": "Ga–Zn at 2.47 Å, against 3.29 in the perfect film"}}, "search": "12 relaxations at neighbouring places, 13 NEBs and 16 saddles", "ionising": "It can give electrons to the conduction band. In r²SCAN the lowest such way found has its top 1.12 eV over the start. That is only an upper bound, and has no rate, since the band lies well over its true edge at this k-point. That way is lower than any hop that was found at this charge, so in r²SCAN it would probably ionise first.", "hops": [{"hop": "the vacancy moves", "saddles_on_the_way": 2, "film's_change": {"furthest_move": "O by 2.66 Å", "move_over_0.5_Å": "4 O, 2 Ga and 1 Zn", "bonds_broken": "1 In–O and 5 Ga–O", "bonds_made": "3 Ga–O and 2 Zn–O"}, "saddle": {"its_unstable_mode_moves_most": "O", "moving_O's_metals": "Ga at 1.89 Å (4 O), Zn at 1.93 Å (4 O), Ga at 2.03 Å (4 O)", "atoms_within_3.5_Å_of_the_moving_O_xyz": "O 0.00 0.00 0.00; Ga -1.70 0.01 0.84; Zn 0.24 0.76 -1.76; Ga 1.70 -0.79 0.80; O 0.82 -0.76 2.48; O 0.79 -1.30 -2.29; O -1.24 1.23 2.22; O 1.50 -2.43 0.04; In -1.02 -2.25 -1.46; O -1.84 -1.71 1.62; Ga 2.22 2.13 0.28; Ga 0.44 1.01 2.89; O 1.54 2.26 -1.70; O -1.56 1.53 -2.39; O -3.09 1.11 0.27", "imaginary_wavenumber_cm⁻¹": 257}, "end": {"trapped_electrons": {"of_the_highest_filled_level": "Ga with 3 O has 22% (and gains 0.67 e), In with 4 O has 17% (and gains 0.52 e)", "closest_of_those_metals": "Ga–In at 2.80 Å, against 3.46 in the perfect film"}, "metals_about_the_emptied_site": "InGaZn"}, "end_over_the_start_eV": {"r²SCAN": -0.06, "HSE06": -0.15, "DD-PBE0": -0.14, "HISS": -0.11, "HSE06, relaxed": -0.15}, "barrier_eV": {"r²SCAN": 2.2, "HSE06": 2.42, "DD-PBE0": 2.6, "HISS": 2.98, "HSE06, relaxed": 2.38}, "barrier's_range_across_methods": {"eV": 0.78, "percent_of_their_mean": 31}, "zero-point_change_eV": -0.15, "rates": {"100 °C": {"prefactor_THz": 61000.0, "log10_of_the_rate_per_second": {"HSE06": -15.9, "DD-PBE0": -18.3, "HISS": -23.4, "HSE06, relaxed": -15.4}, "range_in_decades": 8.1}, "250 °C": {"prefactor_THz": 35000.0, "log10_of_the_rate_per_second": {"HSE06": -6.8, "DD-PBE0": -8.5, "HISS": -12.1, "HSE06, relaxed": -6.4}, "range_in_decades": 5.7}, "400 °C": {"prefactor_THz": 28000.0, "log10_of_the_rate_per_second": {"HSE06": -1.7, "DD-PBE0": -3.0, "HISS": -5.8, "HSE06, relaxed": -1.4}, "range_in_decades": 4.5}}, "notes": ["At the saddle, in r²SCAN, the highest filled level lies over the conduction edge or within 0.3 eV of it, so in a larger cell the band may take its electrons.", "At the saddle, in HSE06, DD-PBE0, HISS and relaxed HSE06, two electrons are unpaired, though the structure was found without spin.", "Its prefactor is unusually large, as the modes are much softer at the saddle. The harmonic rate may be too high, or another of its saddles may limit it."]}]}], "note_on_the_runs": "A run of rough relaxations has up to four, with the time of all and the steps of the longest.", "run_times": ["rough r²SCAN relaxations of a search, in our DFT code, 10 runs (173 atoms): 136 to 1,340 s each on 4 vCPUs (AMD EPYC, Intel Xeon).", "rough r²SCAN bands, with their saddles and descents, in our DFT code, 63 runs (173 atoms): 275 to 6,950 s each on 4 vCPUs (AMD EPYC, Intel Xeon).", "rough r²SCAN bands, with their saddles and descents, in our DFT code, 21 runs (173 atoms): 17 to 54 s each on one H100.", "rough r²SCAN bands, with their saddles and descents, in our DFT code, 3 runs (173 atoms): 349 to 587 s each on 8 vCPUs (AMD EPYC).", "r²SCAN saddle search and single point, in our DFT code, 5 runs (173 atoms): 240 to 859 s each on 8 vCPUs (AMD EPYC).", "single points in HSE06, DD-PBE0, HISS, with the search for lower states, in our DFT code, 8 runs (173 atoms): 39 to 183 s each on one H100.", "HSE06 saddle search and single point, in our DFT code, 3 runs (173 atoms): 30 to 33 s each on one H100.", "r²SCAN relaxation and single point, in our DFT code, 4 runs (173 atoms): 140 to 252 s each on 8 vCPUs (AMD EPYC).", "HSE06 relaxation and single point, in our DFT code, 4 runs (173 atoms): 22 to 33 s each on one H100.", "the whole cell's rough r²SCAN force constants, by finite differences, in our DFT code, 2 runs (173 atoms): 3,228 to 4,775 s each on 16 vCPUs (AMD EPYC, Intel Xeon 6975P-C).", "the whole cell's rough r²SCAN force constants, by finite differences, in our DFT code, 5 runs (173 atoms): 173 to 235 s each on one H100.", "HSE06 saddle search and single point, in our DFT code (173 atoms): 9,093 s on 16 vCPUs (AMD EPYC 9755).", "single points in r²SCAN, HSE06, DD-PBE0, HISS, with the search for lower states, in our DFT code, 2 runs (173 atoms): 40 to 49 s each on one H100."]}